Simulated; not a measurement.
{"series": "Adsorption of MoF6 on monoclinic HfO₂(-111), beyond DFT", "what_changes": "how the surface is ended", "about": "These values are gathered from the members' own records, and the series may have further members that aren't given here. A pair of members is compared in the methods that have both. The methods disagree on it if two put it in opposite orders, each by more than any stated margin, and it's otherwise too close to tell if one is within that margin. Signs are counted likewise. A percentage is null where the mean size is within the margin. Agreement between methods doesn't show that they're right.", "quantities": [{"quantity": "adsorption energy, in eV", "methods_and_checks": ["Plane-wave PAW DFT, with one adsorbate in a periodic slab's cell. A learned potential proposed the poses, r²SCAN+rVV10 relaxed the best, and the other functionals took its lowest structure, which they relaxed again on metals and left as it was elsewhere, so another form may be lower in them. Each value is for the lowest structure found in which the adsorbate stays whole, counted from the clean slab and the free adsorbate, and is negative for binding. A member that reacted in every start, or in effect in its lowest structure, is missing. Reactions weren't searched for and no barrier was calculated, so a member with no remark on a lower product may be only metastable too. Members can also differ in their cell, as each one's coverage shows, and unlike surfaces in their slab's thickness and in how fully they're ended. The methods beyond DFT are single points on r²SCAN+rVV10's structures. The RPA takes the whole slab and PBEsol's orbitals, and rSE adds renormalised single excitations. A CCSD(T)-corrected value is RPA+rSE's on the slab, or failing that r²SCAN+rVV10's, plus CCSD(T)'s difference from it on a capped cluster."], "members": [{"member": "bare monoclinic HfO₂(-111)", "note": "0.8 per nm²; Mo bonded to the surface's O at 1.84 Å; the search also met a lower product of a reaction, at -3.42 eV in r²SCAN+rVV10; in r²SCAN+rVV10 its class is unchecked against measurements; in RPA+rSE its class is unchecked against measurements", "RPA+rSE": -2.37, "RPA": -2.5, "r²SCAN+rVV10": -2.81, "rev-vdW-DF2": -2.1, "RPBE-D3": -1.64, "HSE06-D3": -2.67, "ωB97M-V": -2.73}, {"member": "chlorinated monoclinic HfO₂(-111), with 2.3 terminal Cl and 6.9 bridging Cl per nm²", "note": "0.8 per nm²; no bond to the surface; in r²SCAN+rVV10 its class is unchecked against measurements; in RPA+rSE its class is unchecked against measurements", "RPA+rSE": -0.33, "RPA": -0.25, "r²SCAN+rVV10": -0.33, "rev-vdW-DF2": -0.24, "RPBE-D3": -0.3, "HSE06-D3": -0.41, "ωB97M-V": -0.33}, {"member": "fluorinated monoclinic HfO₂(-111), with 18.3 F per nm²", "note": "0.8 per nm²; F bonded to the surface's Hf at 2.37 Å, with 1 Hf–F bond of the slab opened; counted from a metastable form of the clean slab; in r²SCAN+rVV10 its class is unchecked against measurements; in RPA+rSE its class is unchecked against measurements", "RPA+rSE": -0.52, "RPA": -0.44, "r²SCAN+rVV10": -0.54, "rev-vdW-DF2": -0.28, "RPBE-D3": -0.21, "HSE06-D3": -0.56, "ωB97M-V": -0.51}, {"member": "hydroxylated monoclinic HfO₂(-111), with 2.3 terminal OH and 2.3 bridging OH per nm²", "note": "0.8 per nm²; Mo bonded to the surface's O at 1.95 Å, hydrogen-bonded, with 1 Mo–F bond much stretched; in r²SCAN+rVV10 its class is unchecked against measurements; its own record has a doubt; in RPA+rSE its class is unchecked against measurements", "RPA+rSE": -2.44, "RPA": -2.47, "r²SCAN+rVV10": -2.8, "rev-vdW-DF2": -2.04, "RPBE-D3": -1.39, "HSE06-D3": -2.52, "ωB97M-V": -2.71}, {"member": "hydroxylated monoclinic HfO₂(-111), with 2.3 terminal OH, 2.3 bridging OH and 2.3 H₂O per nm²", "note": "0.8 per nm²; Mo bonded to the surface's O at 1.92 Å, hydrogen-bonded, with 1 Hf–O bond of the slab opened; in r²SCAN+rVV10 its class is unchecked against measurements; in RPA+rSE its class is unchecked against measurements", "RPA+rSE": -2.31, "RPA": -2.28, "r²SCAN+rVV10": -2.67, "rev-vdW-DF2": -1.86, "RPBE-D3": -1.22, "HSE06-D3": -2.37, "ωB97M-V": -2.56}], "agreement": {"margin": 0.05, "all methods": {"on_each_member's_sign": {"agree": 5, "disagree": 0}, "on_each_pair's_order": {"agree": 8, "disagree": 2}}, "RPA against RPA+rSE": {"on_each_member's_sign": {"agree": 5, "disagree": 0}, "on_each_pair's_order": {"agree": 9, "disagree": 0, "too_close_to_tell": 1}, "mean_difference": 0.006, "mean_absolute_difference_as_percent_of_the_mean_size": 4.4, "mean_absolute_difference_in_changes_between_members_as_percent_of_their_mean_size": 8.7}, "r²SCAN+rVV10 against RPA+rSE": {"on_each_member's_sign": {"agree": 5, "disagree": 0}, "on_each_pair's_order": {"agree": 9, "disagree": 0, "too_close_to_tell": 1}, "mean_difference": -0.236, "mean_absolute_difference_as_percent_of_the_mean_size": 14.8, "mean_absolute_difference_in_changes_between_members_as_percent_of_their_mean_size": 20.1}, "rev-vdW-DF2 against RPA+rSE": {"on_each_member's_sign": {"agree": 5, "disagree": 0}, "on_each_pair's_order": {"agree": 8, "disagree": 1, "too_close_to_tell": 1}, "mean_difference": 0.29, "mean_absolute_difference_as_percent_of_the_mean_size": 18.2, "mean_absolute_difference_in_changes_between_members_as_percent_of_their_mean_size": 14.5}, "RPBE-D3 against RPA+rSE": {"on_each_member's_sign": {"agree": 5, "disagree": 0}, "on_each_pair's_order": {"agree": 8, "disagree": 2}, "mean_difference": 0.642, "mean_absolute_difference_as_percent_of_the_mean_size": 40.3, "mean_absolute_difference_in_changes_between_members_as_percent_of_their_mean_size": 47.1}, "HSE06-D3 against RPA+rSE": {"on_each_member's_sign": {"agree": 5, "disagree": 0}, "on_each_pair's_order": {"agree": 9, "disagree": 1}, "mean_difference": -0.112, "mean_absolute_difference_as_percent_of_the_mean_size": 7.0, "mean_absolute_difference_in_changes_between_members_as_percent_of_their_mean_size": 8.9}, "ωB97M-V against RPA+rSE": {"on_each_member's_sign": {"agree": 5, "disagree": 0}, "on_each_pair's_order": {"agree": 9, "disagree": 0, "too_close_to_tell": 1}, "mean_difference": -0.174, "mean_absolute_difference_as_percent_of_the_mean_size": 11.2, "mean_absolute_difference_in_changes_between_members_as_percent_of_their_mean_size": 16.6}}}]}